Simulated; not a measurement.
{"formula": "Ca2CmSbO6", "space_group": "Pc", "property": "Bader charges", "method": {"name": "r²SCAN, with Bader's analysis of the density", "program": "our DFT code", "known_error": "In our tests on over 100 crystals, our DFT code's and VASP's mean charges of an element differed by 0.01 e in the median, and by about 0.3 e at most, in perchlorates, where our DFT code's match a calculation with all the electrons."}, "notes": ["A Bader charge is not an oxidation state: in a salt it's usually smaller, and in an alloy it also counts how the atoms share the space.", "Our own script averages the atoms' charges, and gives any maximum of the density on a bond between two like atoms of a non-metal or metalloid to those atoms.", "The values leave out spin–orbit coupling.", "The remaining notes are on the crystal's structure and ground state.", "Nearly all the compounds of Cm from which the hull is built are copies of like elements' compounds, so a missing competing phase is likelier than usual.", "The gap in r²SCAN is typically 20 to 30% too narrow, by our tests.", "With spin–orbit coupling a gap in r²SCAN is usually too narrow, so it needn't be nearer the real one than the gap without.", "r²SCAN can choose the wrong magnetic order, or give one to a crystal that really has none."], "caution": "The crystal's structure or ground state is in some doubt; see the notes after the results.", "values": {"mean_charges_e": {"Ca": 1.59, "Cm": 2.11, "Sb": 3.03, "O": -1.39}, "mean_basin_volumes_Å3": {"Ca": 11.6, "Cm": 17.3, "Sb": 8.8, "O": 14.1}}, "structure": {"cell": {"a": 5.604, "b": 5.873, "c": 9.849, "beta": 124.44}, "sites": [["Ca", "2a", 0, 0.1963, 0], ["Ca", "2a", 0.2313, 0.2462, 0.7479], ["Cm", "2a", 0.4589, 0.309, 0.4937], ["Sb", "2a", 0.7312, 0.2475, 0.247], ["O", "2a", 0.0779, 0.0717, 0.3045], ["O", "2a", 0.3923, 0.4305, 0.1942], ["O", "2a", 0.4946, 0.0374, 0.6771], ["O", "2a", 0.6198, 0.3042, 0.0186], ["O", "2a", 0.8355, 0.1931, 0.4757], ["O", "2a", 0.9812, 0.4734, 0.8197]], "relaxed_in": "r²SCAN", "starting_structure": "a guess, made by putting other elements into another crystal's structure, with its cell estimated from like compounds, by learned potentials and a fit to DFT's volumes"}, "ground_state": {"method": "r²SCAN", "program": "our DFT code", "energy_above_hull_meV_per_atom": 0, "magnetic_order": "ferromagnetic", "kind_of_order_is_decided_in_this_method": false}, "notes_on_the_results": {"notes": ["The remaining notes are on the crystal's structure and ground state.", "The magnetic order is undecided, since the lowest states are too close to rank with confidence.", "The gap depends on the order: in r²SCAN and on the same k-points, another state, with opposed spins and no net moment, has a gap that is 0.12 eV wider."]}, "run_times": {"this_property": ["Our DFT code, r²SCAN single point with Bader charges (20 atoms, 150 k-points, spin-polarised): 99 s on 16 vCPUs (Intel Xeon)."]}}